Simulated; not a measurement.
{"material": "C2/c Nb₂O₅(100) on P4₂/mnm SnO₂(101)", "family": "junctions of semiconductors and insulators", "design": {"substrate": "SnO2", "film": "Nb2O5", "fit": 1}, "method": "One abrupt interface between two stoichiometric slabs in vacuum, at 0 K, with the film strained to the substrate. Indices are on the axes of each space group's standard setting. Each crystal was relaxed beforehand in r²SCAN+rVV10 in VASP. The learned potential PET-MAD ranked its faces and endings, and with D3 chose the arrangement, and but for magnetic metals and some other magnets set the film's thinning and inner displacements and each slab's far face, which DFT holds as they are. r²SCAN+rVV10 in our DFT code (PAW, 480 eV, dipole correction) relaxed up to 6 Å on each side of the interface, and the same atoms of each slab alone, for up to three pairs of endings. The values are those of the pair with the highest work of separation less the cost of its two cuts, which is the potential's less what the bare slabs gain in DFT. Band edges are those of the unstrained bulk crystals in HSE06, plus any spin–orbit shift from r²SCAN in VASP, lined up by the atoms' potentials in each slab's middle, and followed to the interface along any field there.", "check_against_measurements": {"summary": "The valence offsets were compared with published measurements on 103 pairs, whatever face was measured, and the conduction offsets on 40, many of them derived from measured gaps. They were 0.91 and 0.93 eV off (root mean square). Half of the valence offsets were within 0.38 eV, but 19 missed by over 1 eV, and the worst by 3.9 eV. Sorted afterwards, those with a face that is said to be made neutral by a partly filled plane, or with a warning of a field, did no better than predicting no change, and those with a gap of over 6 eV were about 1.2 eV off. The work and the dipole are unchecked. About a fifth of the library was added after this comparison: most of its magnets, ordered alloys and semimetals, every crystal of over 24 atoms, and those with Pr, Nd or a noble gas.", "properties": {"valence offset": {"bar": "missed, with a mean error in a change of 0.92 eV, against a bar of 0.35 and 1.76 for predicting no change", "least_change_taken_as_resolved": "0.95 eV"}, "conduction offset": {"bar": "missed, with a mean error in a change of 0.70 eV, against a bar of 0.35 and 1.42 for predicting no change", "least_change_taken_as_resolved": "0.95 eV"}}}, "known_limit": "Our DFT code often warns that a k-mesh, which is shifted off Γ, lacks the crystal's symmetry. For 107 bulk crystals with that warning, the HSE06 gaps were within 0.1 eV of VASP's. Its effect on the slabs is untested.", "warnings": ["Nothing tests how far the two crystals would react in time, or whether this interface could be grown. Other faces, endings or oxygen contents can give very different values."], "substrate": {"formula": "SnO2", "space_group": "P4_2/mnm", "lattice_lengths_A": [4.752, 4.752, 3.205], "face": "(101)", "cells_in_the_ending": 1, "outer_planes_before_relaxing": "O₂, Sn₂ at 0.8 Å, O₂ at 1.6 Å, O₂ at 2.7 Å", "on_the_relaxed_bare_face": "each element's outermost atom lies at a depth of 0.0 Å for O and 0.9 Å for Sn", "hse06_gap_eV": 2.85, "r2scan_rvv10_gap_without_spin_orbit_coupling_eV": 1.75, "spin_orbit_coupling_included": true, "bare_ionisation_energy_eV": 8.7, "bare_electron_affinity_eV": 5.85}, "film": {"formula": "Nb2O5", "space_group": "C2/c", "lattice_lengths_A": [12.77, 4.868, 5.545], "face": "(100)", "cells_in_the_ending": 1, "outer_planes_before_relaxing": "O₂, Nb₂ at 0.8 Å, O₂ at 1.2 Å, O₂ at 2.5 Å", "on_the_relaxed_bare_face": "each element's outermost atom lies at a depth of 0.0 Å for O and 0.8 Å for Nb", "note": "The lattice lengths are the unstrained crystal's, and the bare levels the strained film's.", "hse06_gap_eV": 4.11, "r2scan_rvv10_gap_without_spin_orbit_coupling_eV": 3.09, "spin_orbit_coupling_included": true, "bare_ionisation_energy_eV": 8.7, "bare_electron_affinity_eV": 4.59}, "fit": "1 cell of Nb₂O₅(100) on 1 of SnO₂(101), with [010] along [010], in 27.2 Å² and 84 atoms; the film is strained by +3.4% and −2.4% in the plane and −0.4% along its normal", "values": {"valence_offset_eV": -0.0, "conduction_offset_eV": 1.25, "work_of_separation_J_per_m2": 3.23, "shortest_distance_across_A": 2.06, "interface_dipole_eV": -0.01, "alignment": "between types I and II, as the two valence edges are nearly level"}, "standard_errors": {}, "definitions": {"valence_offset_eV": "The film's valence edge less the substrate's.", "conduction_offset_eV": "The film's conduction edge less the substrate's.", "work_of_separation_J_per_m2": "The energy to part the interface into two relaxed slabs, with the film still strained.", "shortest_distance_across_A": "The shortest distance between an atom of the substrate and one of the film.", "interface_dipole_eV": "How far joining raises the film's levels against the substrate's, from where a common vacuum level puts them."}, "search": ["the learned potential PET-MAD, with D3's dispersion, relaxed 32 placings, and has a work of separation of 3.08 J/m² for this one", "SnO₂ ends, before relaxing and in one cell of its face, in O₂, Sn₂ at 0.8 Å, O₂ at 1.6 Å, O₂ at 2.7 Å", "Nb₂O₅ ends, before relaxing and in one cell of its face, in O₂, Nb₂ at 0.8 Å, O₂ at 1.2 Å, O₂ at 2.5 Å"], "other_endings": [], "bonding": "shortest distance across 2.06 Å (O–Sn, the film's atom first); contacts within 1.17 times their covalent radii and 0.7 Å of both atoms' shortest: O–Sn 7.3 per nm² at 2.06 Å, Nb–O 7.3 per nm² at 2.09 Å", "structure": {"cell_A": [[4.752, 0.0, 0.0], [0.0, 5.732, 0.0], [0.0, 0.0, 50.4]], "symbols": "O O Sn Sn O O O O Sn Sn O O O O Sn Sn O O O O Sn Sn O O O O Sn Sn O O O O Sn Sn O O O O Sn Sn O O O O Nb Nb O O O O O O Nb Nb O O O O Nb Nb O O O O O O Nb Nb O O O O Nb Nb O O O O O O Nb Nb O O", "substrate_atoms": 42, "positions_from_the_learned_potential_A": [[1.49, 3.85, 7.17], [0.88, 0.99, 7.18], [0.18, 5.09, 8.05], [2.19, 2.23, 8.05], [3.29, 0.51, 8.75], [3.84, 3.38, 8.75], [1.46, 2.03, 9.93], [0.92, 4.89, 9.93], [4.72, 3.22, 10.66], [2.41, 0.36, 10.65], [3.3, 4.43, 11.47], [3.82, 1.57, 11.48], [1.45, 0.23, 12.5], [0.92, 3.1, 12.5], [0.0, 1.44, 13.32], [2.38, 4.3, 13.32], [3.3, 2.64, 14.13], [3.83, 5.51, 14.13], [1.45, 4.17, 15.16], [0.92, 1.31, 15.16], [0.0, 5.38, 15.97], [2.38, 2.51, 15.97], [3.3, 0.85, 16.78], [3.83, 3.71, 16.78], [1.45, 2.38, 17.82], [0.92, 5.25, 17.82], [0.0, 3.58, 18.63], [2.38, 0.72, 18.63], [3.3, 4.79, 19.44], [3.83, 1.92, 19.44], [1.46, 0.59, 20.48], [0.91, 3.45, 20.48], [0.0, 1.78, 21.28], [2.38, 4.65, 21.28], [3.28, 2.98, 22.08], [3.84, 0.11, 22.08], [1.49, 4.54, 23.14], [0.89, 1.67, 23.14], [4.73, 5.72, 23.93], [2.39, 2.85, 23.92], [3.21, 1.14, 24.72], [3.91, 4.0, 24.72], [1.32, 3.16, 43.23], [1.05, 0.29, 43.22], [2.23, 4.84, 42.4], [0.14, 1.98, 42.41], [3.48, 0.49, 42.34], [3.63, 3.35, 42.34], [0.74, 1.86, 40.62], [1.64, 4.73, 40.62], [3.81, 5.71, 39.3], [3.32, 2.84, 39.3], [0.03, 1.43, 38.89], [2.35, 4.3, 38.89], [0.87, 3.37, 38.07], [1.52, 0.51, 38.07], [3.89, 1.64, 37.01], [3.24, 4.5, 37.01], [4.72, 3.58, 36.18], [2.42, 0.71, 36.18], [0.95, 5.02, 35.79], [1.43, 2.16, 35.79], [3.12, 0.21, 34.47], [4.01, 3.08, 34.47], [1.44, 3.99, 33.15], [0.94, 1.13, 33.15], [2.41, 5.45, 32.75], [4.72, 2.58, 32.75], [3.24, 1.66, 31.92], [3.89, 4.52, 31.92], [1.52, 5.65, 30.87], [0.86, 2.78, 30.87], [2.35, 1.86, 30.03], [0.04, 4.72, 30.03], [3.3, 3.33, 29.65], [3.83, 0.46, 29.65], [0.74, 4.25, 28.32], [1.64, 1.38, 28.32], [3.8, 2.31, 27.02], [3.33, 5.18, 27.02], [0.01, 3.76, 26.61], [2.36, 0.89, 26.61], [0.91, 5.66, 25.76], [1.47, 2.8, 25.76]], "relaxed_positions_A": [[1.49, 3.85, 7.17], [0.88, 0.99, 7.18], [0.18, 5.09, 8.05], [2.19, 2.23, 8.05], [3.29, 0.51, 8.75], [3.84, 3.38, 8.75], [1.46, 2.03, 9.93], [0.92, 4.89, 9.93], [4.72, 3.22, 10.66], [2.41, 0.36, 10.65], [3.3, 4.43, 11.47], [3.82, 1.57, 11.48], [1.45, 0.23, 12.5], [0.92, 3.1, 12.5], [0.0, 1.44, 13.32], [2.38, 4.3, 13.32], [3.3, 2.64, 14.13], [3.83, 5.51, 14.13], [1.45, 4.17, 15.16], [0.92, 1.31, 15.16], [0.0, 5.38, 15.97], [2.38, 2.51, 15.97], [3.3, 0.85, 16.78], [3.83, 3.71, 16.78], [1.45, 2.38, 17.82], [0.92, 5.25, 17.82], [0.0, 3.58, 18.63], [2.38, 0.72, 18.63], [3.3, 4.79, 19.44], [3.83, 1.92, 19.44], [1.46, 0.59, 20.47], [0.92, 3.46, 20.47], [0.0, 1.79, 21.28], [2.37, 4.66, 21.28], [3.28, 2.98, 22.07], [3.84, 0.12, 22.07], [1.48, 4.54, 23.14], [0.89, 1.68, 23.14], [4.73, 5.72, 23.92], [2.4, 2.86, 23.92], [3.21, 1.14, 24.71], [3.91, 4.01, 24.72], [1.32, 3.16, 43.22], [1.04, 0.3, 43.22], [2.23, 4.85, 42.4], [0.14, 1.99, 42.4], [3.48, 0.49, 42.34], [3.63, 3.36, 42.34], [0.74, 1.87, 40.62], [1.64, 4.73, 40.62], [3.81, 5.72, 39.3], [3.32, 2.85, 39.3], [0.03, 1.44, 38.89], [2.35, 4.3, 38.89], [0.86, 3.38, 38.06], [1.51, 0.51, 38.06], [3.89, 1.64, 37.01], [3.24, 4.51, 37.01], [4.72, 3.58, 36.18], [2.41, 0.72, 36.18], [0.94, 5.03, 35.79], [1.43, 2.16, 35.78], [3.12, 0.21, 34.47], [4.01, 3.08, 34.47], [1.44, 4.0, 33.14], [0.94, 1.14, 33.15], [2.41, 5.45, 32.75], [4.72, 2.59, 32.75], [3.24, 1.67, 31.92], [3.89, 4.53, 31.92], [1.51, 5.66, 30.86], [0.87, 2.79, 30.86], [2.34, 1.86, 30.03], [0.03, 4.72, 30.03], [3.32, 3.32, 29.64], [3.81, 0.45, 29.64], [0.75, 4.26, 28.31], [1.62, 1.39, 28.31], [3.79, 2.33, 27.02], [3.34, 5.19, 27.02], [0.02, 3.77, 26.61], [2.36, 0.91, 26.61], [0.91, 5.67, 25.76], [1.46, 2.8, 25.76]], "largest_force_eV_per_A": 0.013}, "run_times": ["structure search with the learned potential PET-MAD and D3 (84 atoms): 139 s on 16 vCPUs (Intel Xeon).", "r²SCAN+rVV10 potentials and edges of a bulk crystal in our DFT code, 2 runs (6 to 14 atoms): 6 to 8 s each on 16 vCPUs (Intel Xeon).", "HSE06 band edges of a bulk crystal in our DFT code, 2 runs (6 to 14 atoms): 5 to 19 s each on 16 vCPUs (AMD EPYC, Intel Xeon).", "r²SCAN+rVV10 relaxation of a slab in our DFT code, 3 runs (42 to 84 atoms): 58 to 368 s each on 16 vCPUs (AMD EPYC, Intel Xeon).", "r²SCAN+rVV10 single point of a slab in our DFT code, 3 runs (42 to 84 atoms): 20 to 103 s each on 16 vCPUs (AMD EPYC)."]}